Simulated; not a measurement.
{"formula": "La7Rh17P12", "space_group": "C2/m", "property": "plasma frequency and Fermi velocity", "method": {"name": "r²SCAN", "program": "The DFT code and BoltzTraP2 26.3.1", "known_error": "In our tests on 28 metals, its plasma frequencies missed the measured ones by 13% in the median and were mostly too high, most of all in the magnets Fe and FeSn, at 1.7 and 2.6 times the measured."}, "notes": ["BoltzTraP2 interpolated the bands from 2184 irreducible k-points. The sums over the Fermi surface are at 300 K, without spin–orbit coupling. The plasma frequency is Drude's, unscreened. All electrons are taken to have one mean free path λ, which isn't calculated. Correlations that make electrons heavier are left out."], "values": {"plasma_frequency_eV": 1.63, "rms_fermi_velocity_1e5_m_per_s": 2.07, "resistivity_times_mean_free_path_1e-16_ohm_m2": 41.1, "lowest_plasma_frequency_eV": 1.01, "highest_plasma_frequency_eV": 2.26, "resistivity_times_mean_free_path_along_best_axis_1e-16_ohm_m2": 22.3, "resistivity_times_mean_free_path_along_worst_axis_1e-16_ohm_m2": 96.9}, "structure": {"cell": {"a": 24.106, "b": 3.978, "c": 13.527, "beta": 111.46}, "sites": [["La", "2a", 0, 0, 0], ["La", "4i", 0.0843, 0, 0.7572], ["La", "4i", 0.1319, 0, 0.5001], ["La", "4i", 0.2648, 0, 0.808], ["Rh", "2c", 0, 0, 0.5], ["Rh", "4i", 0.0443, 0, 0.2416], ["Rh", "4i", 0.1633, 0, 0.2827], ["Rh", "4i", 0.2051, 0, 0.9888], ["Rh", "4i", 0.2792, 0, 0.5725], ["Rh", "4i", 0.3377, 0, 0.3082], ["Rh", "4i", 0.3869, 0, 0.0415], ["Rh", "4i", 0.4045, 0, 0.849], ["Rh", "4i", 0.4734, 0, 0.6271], ["P", "4i", 0.1336, 0, 0.0799], ["P", "4i", 0.263, 0, 0.3851], ["P", "4i", 0.311, 0, 0.1131], ["P", "4i", 0.3842, 0, 0.6733], ["P", "4i", 0.441, 0, 0.4279], ["P", "4i", 0.4872, 0, 0.1715]], "relaxed_in": "r²SCAN", "starting_structure": "a guess, made by putting other elements into another crystal's structure, and relaxing or resizing it with learned potentials"}, "ground_state": {"method": "r²SCAN", "program": "dft", "energy_above_hull_meV_per_atom": 0, "magnetic_order": "none"}, "notes_on_the_results": {"notes": ["The plasma frequency is 2.26 eV along b, 1.37 at 12° from a and 1.01 at 12° from the normal to the ab plane, with a root mean square of 1.63. On their own k-mesh, these sums have 0.40 states per eV and atom at the Fermi level.", "The resistivity times λ is 22.3 × 10⁻¹⁶ Ω m² along b, 55.8 at 12° from a and 96.9 at 12° from the normal to the ab plane, with a harmonic mean of 41.1."]}, "run_times": {"this_property": ["r²SCAN single point with band energies, 14 runs (36 atoms, 90 k-points): from 60 s (bands at 43 k-points) to 5.4 min (bands at 320 k-points) on 16 vCPUs (Intel Xeon), summing to 53 min.", "BoltzTraP2, band interpolation and Boltzmann transport, 5 runs (36 atoms, 12 bands): from 3 s (43 irreducible k-points) to 29 s (2,184 irreducible k-points) on 4 vCPUs (AMD EPYC), summing to 45 s.", "Together these used 14 vCPU-hours."]}}